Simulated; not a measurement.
{"series": "Adsorption of compounds of Ru on hydroxylated α-Al₂O₃(0001), with 15.3 bridging OH per nm²", "what_changes": "the ligands", "about": "These values are gathered from the members' own records, and the series may have further members that aren't given here. A pair of members is compared in the methods that have both. The methods disagree on it if two put it in opposite orders, each by more than any stated margin, and it's otherwise too close to tell if one is within that margin. Signs are counted likewise. A percentage is null where the mean size is within the margin. Agreement between methods doesn't show that they're right.", "quantities": [{"quantity": "adsorption energy, in eV", "methods_and_checks": ["Plane-wave PAW DFT, with one adsorbate in a periodic slab's cell. A learned potential proposed the poses, r²SCAN+rVV10 relaxed the best, and the other functionals took its lowest structure, which they relaxed again on metals and left as it was elsewhere, so another form may be lower in them. Each value is for the lowest structure found in which the adsorbate stays whole, counted from the clean slab and the free adsorbate, and is negative for binding. A member that reacted in every start, or in effect in its lowest structure, is missing. Reactions weren't searched for and no barrier was calculated, so a member with no remark on a lower product may be only metastable too. Members can also differ in their cell, as each one's coverage shows, and unlike surfaces in their slab's thickness and in how fully they're ended."], "members": [{"member": "RuO4", "note": "0.7 per nm²; hydrogen-bonded; its class is unchecked against measurements; its own record has a doubt", "r²SCAN+rVV10": -0.64, "rev-vdW-DF2": -0.5, "RPBE-D3": -0.64, "HSE06-D3": -0.63}, {"member": "RuCp2", "note": "0.7 per nm²; no bond to the surface; its class is unchecked against measurements", "r²SCAN+rVV10": -0.83, "rev-vdW-DF2": -0.7, "RPBE-D3": -0.87, "HSE06-D3": -0.92, "ωB97M-V": -0.9}, {"member": "Ru(chd)(CO)3", "note": "0.7 per nm²; no bond to the surface; its class is unchecked against measurements", "r²SCAN+rVV10": -0.78, "rev-vdW-DF2": -0.64, "RPBE-D3": -0.79, "HSE06-D3": -0.86, "ωB97M-V": -0.82}, {"member": "RuCpEt(CO)2", "note": "0.7 per nm²; hydrogen-bonded; its class is unchecked against measurements", "r²SCAN+rVV10": -0.85, "rev-vdW-DF2": -0.71, "RPBE-D3": -0.85, "HSE06-D3": -0.92, "ωB97M-V": -0.9}, {"member": "Ru(dmbd)(CO)3", "note": "0.7 per nm²; no bond to the surface; its class is unchecked against measurements", "r²SCAN+rVV10": -0.76, "rev-vdW-DF2": -0.64, "RPBE-D3": -0.77, "HSE06-D3": -0.85, "ωB97M-V": -0.81}, {"member": "Ru(C6H6)(chd)", "note": "0.7 per nm²; no bond to the surface; its class is unchecked against measurements", "r²SCAN+rVV10": -0.84, "rev-vdW-DF2": -0.71, "RPBE-D3": -0.89, "HSE06-D3": -0.95, "ωB97M-V": -0.94}, {"member": "Ru(EtCp)2", "note": "0.7 per nm²; no bond to the surface; its class is unchecked against measurements", "r²SCAN+rVV10": -1.03, "rev-vdW-DF2": -0.89, "RPBE-D3": -1.07, "HSE06-D3": -1.15, "ωB97M-V": -1.13}, {"member": "Ru(EtCp)(dmpd)", "note": "0.7 per nm²; no bond to the surface; its class is unchecked against measurements", "r²SCAN+rVV10": -1.06, "rev-vdW-DF2": -0.88, "RPBE-D3": -1.06, "HSE06-D3": -1.17, "ωB97M-V": -1.14}, {"member": "Ru(acac)3", "note": "0.7 per nm²; hydrogen-bonded; its class is unchecked against measurements", "r²SCAN+rVV10": -1.03, "rev-vdW-DF2": -0.85, "RPBE-D3": -1.04, "HSE06-D3": -1.17, "ωB97M-V": -1.17}], "agreement": {"margin": 0.05, "all methods": {"on_each_member's_sign": {"agree": 9, "disagree": 0}, "on_each_pair's_order": {"agree": 28, "disagree": 0, "too_close_to_tell": 8}}, "rev-vdW-DF2 against r²SCAN+rVV10": {"on_each_member's_sign": {"agree": 9, "disagree": 0}, "on_each_pair's_order": {"agree": 28, "disagree": 0, "too_close_to_tell": 8}, "mean_difference": 0.144, "mean_absolute_difference_as_percent_of_the_mean_size": 16.6, "mean_absolute_difference_in_changes_between_members_as_percent_of_their_mean_size": 13.6}, "RPBE-D3 against r²SCAN+rVV10": {"on_each_member's_sign": {"agree": 9, "disagree": 0}, "on_each_pair's_order": {"agree": 28, "disagree": 0, "too_close_to_tell": 8}, "mean_difference": -0.0178, "mean_absolute_difference_as_percent_of_the_mean_size": 2.0, "mean_absolute_difference_in_changes_between_members_as_percent_of_their_mean_size": 13.3}, "HSE06-D3 against r²SCAN+rVV10": {"on_each_member's_sign": {"agree": 9, "disagree": 0}, "on_each_pair's_order": {"agree": 28, "disagree": 0, "too_close_to_tell": 8}, "mean_difference": -0.0889, "mean_absolute_difference_as_percent_of_the_mean_size": 10.5, "mean_absolute_difference_in_changes_between_members_as_percent_of_their_mean_size": 27.6}, "ωB97M-V against r²SCAN+rVV10": {"on_each_member's_sign": {"agree": 8, "disagree": 0}, "on_each_pair's_order": {"agree": 20, "disagree": 0, "too_close_to_tell": 8}, "mean_difference": -0.0787, "mean_absolute_difference_as_percent_of_the_mean_size": 8.8, "mean_absolute_difference_in_changes_between_members_as_percent_of_their_mean_size": 28.0}}}]}